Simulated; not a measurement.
{"material": "C2/m Ga₄GeO₈(001) on F-43m ScNiSb(110)", "family": "junctions of semiconductors and insulators", "design": {"substrate": "ScNiSb", "film": "Ga4GeO8", "fit": 1}, "method": "One abrupt interface between two stoichiometric slabs in vacuum, at 0 K, with the film strained to the substrate. Indices are on the axes of each space group's standard setting. Each crystal was relaxed beforehand in r²SCAN+rVV10 in VASP. The learned potential PET-MAD ranked its faces and endings, and with D3 chose the arrangement, and but for magnetic metals and some other magnets set the film's thinning and inner displacements and each slab's far face, which DFT holds as they are. r²SCAN+rVV10 in our DFT code (PAW, 480 eV, dipole correction) relaxed up to 6 Å on each side of the interface, and the same atoms of each slab alone, for up to three pairs of endings. The values are those of the pair with the highest work of separation less the cost of its two cuts, which is the potential's less what the bare slabs gain in DFT. Band edges are those of the unstrained bulk crystals in HSE06, plus any spin–orbit shift from r²SCAN in VASP, lined up by the atoms' potentials in each slab's middle, and followed to the interface along any field there.", "check_against_measurements": {"summary": "The valence offsets were compared with published measurements on 103 pairs, whatever face was measured, and the conduction offsets on 40, many of them derived from measured gaps. They were 0.91 and 0.93 eV off (root mean square). Half of the valence offsets were within 0.38 eV, but 19 missed by over 1 eV, and the worst by 3.9 eV. Sorted afterwards, those with a face that is said to be made neutral by a partly filled plane, or with a warning of a field, did no better than predicting no change, and those with a gap of over 6 eV were about 1.2 eV off. The work and the dipole are unchecked. About a fifth of the library was added after this comparison: most of its magnets, ordered alloys and semimetals, every crystal of over 24 atoms, and those with Pr, Nd or a noble gas.", "properties": {"valence offset": {"bar": "missed, with a mean error in a change of 0.92 eV, against a bar of 0.35 and 1.76 for predicting no change", "least_change_taken_as_resolved": "0.95 eV"}, "conduction offset": {"bar": "missed, with a mean error in a change of 0.70 eV, against a bar of 0.35 and 1.42 for predicting no change", "least_change_taken_as_resolved": "0.95 eV"}}}, "known_limit": "Our DFT code often warns that a k-mesh, which is shifted off Γ, lacks the crystal's symmetry. For 107 bulk crystals with that warning, the HSE06 gaps were within 0.1 eV of VASP's. Its effect on the slabs is untested.", "warnings": ["Nothing tests how far the two crystals would react in time, or whether this interface could be grown. Other faces, endings or oxygen contents can give very different values."], "caution": "Some of these results are doubtful; see the notes after them.", "substrate": {"formula": "ScNiSb", "space_group": "F-43m", "lattice_lengths_A": [6.066, 6.066, 6.066], "face": "(110)", "cells_in_the_ending": 1, "outer_planes_before_relaxing": "ScNiSb, ScNiSb at 2.1 Å", "on_the_relaxed_bare_face": "each element's outermost atom lies at a depth of 0.0 Å for Sb, 0.2 Å for Sc and 0.3 Å for Ni", "hse06_gap_eV": 0.36, "r2scan_rvv10_gap_without_spin_orbit_coupling_eV": 0.35, "spin_orbit_coupling_included": true, "bare_ionisation_energy_eV": 4.02, "bare_electron_affinity_eV": 3.66}, "film": {"formula": "Ga4GeO8", "space_group": "C2/m", "lattice_lengths_A": [12.183, 3.007, 9.402], "face": "(001)", "cells_in_the_ending": 1, "outer_planes_before_relaxing": "O, Ga at 0.8 Å, GaO at 1.3 Å, O at 1.9 Å", "on_the_relaxed_bare_face": "each element's outermost atom lies at a depth of 0.0 Å for O, 0.9 Å for Ga and 3.6 Å for Ge", "note": "The lattice lengths are the unstrained crystal's, and the bare levels the strained film's.", "hse06_gap_eV": 4.25, "r2scan_rvv10_gap_without_spin_orbit_coupling_eV": 3.02, "spin_orbit_coupling_included": true, "bare_ionisation_energy_eV": 9.14, "bare_electron_affinity_eV": 4.9}, "fit": "3 cells of Ga₄GeO₈(001) on 2 of ScNiSb(110), with [130] along [1-1-2], in 52.0 Å² and 183 atoms; the film is strained by −0.4% and −4.9% in the plane and +2.0% along its normal", "values": {"valence_offset_eV": -3.67, "conduction_offset_eV": 0.21, "work_of_separation_J_per_m2": 2.32, "shortest_distance_across_A": 1.94, "interface_dipole_eV": 1.45, "alignment": "straddling (type I), with the lower conduction edge in ScNiSb and the higher valence edge in ScNiSb"}, "standard_errors": {}, "definitions": {"valence_offset_eV": "The film's valence edge less the substrate's.", "conduction_offset_eV": "The film's conduction edge less the substrate's.", "work_of_separation_J_per_m2": "The energy to part the interface into two relaxed slabs, with the film still strained.", "shortest_distance_across_A": "The shortest distance between an atom of the substrate and one of the film.", "interface_dipole_eV": "How far joining raises the film's levels against the substrate's, from where a common vacuum level puts them."}, "search": ["the learned potential PET-MAD, with D3's dispersion, relaxed 32 placings, and has a work of separation of 2.40 J/m² for this one", "ScNiSb ends, before relaxing and in one cell of its face, in ScNiSb, ScNiSb at 2.1 Å", "Ga₄GeO₈ ends, before relaxing and in one cell of its face, in O, Ga at 0.8 Å, GaO at 1.3 Å, O at 1.9 Å"], "other_endings": [], "bonding": "shortest distance across 1.94 Å (O–Sc, the film's atom first); contacts within 1.17 times their covalent radii and 0.7 Å of both atoms' shortest: O–Sc 7.7 per nm² at 1.94–2.15 Å, O–Ni 1.9 per nm² at 2.06 Å, Ga–Ni 5.8 per nm² at 2.34–2.72 Å, Ga–Sb 3.8 per nm² at 2.69 Å", "structure": {"cell_A": [[4.289, 6.066, 0.0], [-4.289, 6.066, 0.0], [0.0, 0.0, 60.48]], "symbols": "Sc Ni Sb Sc Ni Sb Sc Ni Sb Sc Ni Sb Sc Ni Sb Sc Ni Sb Sc Ni Sb Sc Ni Sb Sc Ni Sb Sc Ni Sb Sc Ni Sb Sc Ni Sb Sc Ni Sb Sc Ni Sb Sc Ni Sb Sc Ni Sb Sc Ni Sb Sc Ni Sb Sc Ni Sb Sc Ni Sb Sc Ni Sb Sc Ni Sb O Ga O Ga O O Ge O O Ga O Ga O O Ga O Ga O O Ge O O Ga O Ga O O Ga O Ga O O Ge O O Ga O Ga O O Ga O Ga O O Ge O O Ga O Ga O O Ga O Ga O O Ge O O Ga O Ga O O Ga O Ga O O Ge O O Ga O Ga O O Ga O Ga O O Ge O O Ga O Ga O O Ga O Ga O O Ge O O Ga O Ga O O Ga O Ga O O Ge O O Ga O Ga O", "substrate_atoms": 66, "positions_from_the_learned_potential_A": [[0.0, 12.1, 7.44], [2.14, 4.45, 7.54], [0.0, 3.01, 7.24], [-2.14, 9.09, 9.49], [-0.0, 1.51, 9.54], [2.14, 6.08, 9.52], [-4.29, 6.07, 11.66], [2.14, 4.55, 11.66], [-0.0, 3.03, 11.66], [-2.14, 9.1, 13.78], [-0.0, 1.52, 13.78], [-2.14, 6.07, 13.78], [0.0, 6.07, 15.93], [2.14, 4.55, 15.93], [0.0, 3.03, 15.93], [2.14, 3.03, 18.07], [0.0, 1.52, 18.07], [-2.14, 6.07, 18.07], [0.0, 0.0, 20.22], [2.14, 4.55, 20.22], [0.0, 3.03, 20.22], [2.14, 3.03, 22.36], [-0.0, 1.52, 22.36], [-2.14, 6.07, 22.36], [-4.26, 6.06, 24.5], [2.14, 4.54, 24.46], [-0.0, 3.04, 24.48], [-2.14, 9.08, 26.58], [-0.01, 1.48, 26.59], [-2.15, 6.07, 26.75], [4.02, 6.13, 28.89], [2.14, 4.4, 28.84], [0.02, 3.03, 28.7], [0.0, 6.03, 7.44], [-2.14, 4.45, 7.54], [0.0, 9.08, 7.24], [2.15, 9.09, 9.49], [-0.0, 7.57, 9.54], [-2.15, 6.08, 9.52], [0.0, 6.07, 11.66], [-2.15, 4.55, 11.66], [-0.0, 9.1, 11.66], [2.14, 9.1, 13.78], [0.0, 7.58, 13.78], [2.14, 6.07, 13.78], [0.0, 12.13, 15.93], [-2.14, 4.55, 15.93], [0.0, 9.1, 15.93], [-2.14, 3.03, 18.07], [-0.0, 7.58, 18.07], [2.14, 6.07, 18.07], [0.0, 6.07, 20.22], [-2.14, 4.55, 20.22], [0.0, 9.1, 20.22], [-2.14, 3.03, 22.36], [-0.0, 7.58, 22.36], [2.14, 6.07, 22.36], [-0.03, 6.06, 24.5], [-2.15, 4.56, 24.51], [0.0, 9.1, 24.48], [-2.14, 3.06, 26.62], [0.0, 7.55, 26.59], [2.14, 6.06, 26.54], [0.26, 6.14, 28.89], [-2.14, 4.42, 28.81], [-0.02, 9.1, 28.7], [-3.59, 6.21, 53.24], [0.7, 1.62, 52.22], [0.7, 3.52, 52.56], [-0.73, 4.69, 52.31], [-0.73, 1.48, 51.09], [-3.59, 5.27, 50.42], [3.56, 6.29, 49.66], [0.7, 1.29, 49.05], [3.56, 5.53, 47.96], [0.7, 2.11, 47.45], [-0.73, 3.18, 47.28], [0.7, 11.11, 46.81], [-3.59, 6.98, 46.03], [0.7, 4.84, 45.44], [3.56, 6.77, 44.66], [-0.73, 2.57, 44.19], [0.7, 3.64, 44.02], [-3.59, 6.28, 43.52], [0.7, 4.42, 42.34], [-3.59, 5.57, 41.81], [3.56, 6.72, 41.29], [-0.73, 4.85, 40.12], [-0.73, 1.43, 39.61], [0.7, 2.51, 39.44], [0.7, 4.37, 38.97], [3.56, 6.3, 38.19], [-0.73, 4.16, 37.6], [-3.59, 6.09, 36.82], [0.7, 1.89, 36.35], [-0.73, 2.96, 36.18], [3.55, 5.59, 35.67], [-0.71, 3.72, 34.46], [-2.16, 4.88, 34.02], [-3.58, 6.04, 33.51], [0.73, 4.29, 32.16], [-3.59, 6.92, 31.9], [-0.75, 1.92, 31.76], [-0.77, 3.81, 31.16], [-3.54, 5.75, 30.49], [-0.73, 6.21, 53.24], [-0.73, 7.69, 52.22], [-0.73, 9.58, 52.56], [2.13, 4.69, 52.31], [-2.16, 7.54, 51.09], [-0.73, 5.27, 50.42], [-2.16, 6.29, 49.66], [-0.73, 7.36, 49.05], [-2.16, 5.53, 47.96], [-0.73, 8.17, 47.45], [2.13, 3.18, 47.28], [-0.73, 5.05, 46.81], [-0.73, 6.98, 46.03], [-0.73, 10.9, 45.44], [-2.16, 6.77, 44.66], [-2.16, 8.63, 44.19], [-0.73, 9.71, 44.02], [-0.73, 6.28, 43.52], [-0.73, 10.49, 42.34], [-0.73, 5.57, 41.81], [-2.16, 6.72, 41.29], [2.13, 4.85, 40.12], [-2.16, 7.5, 39.61], [-0.73, 8.57, 39.44], [-0.73, 10.44, 38.97], [-2.16, 6.3, 38.19], [2.13, 4.16, 37.6], [-0.73, 6.09, 36.82], [-0.73, 7.95, 36.35], [-2.16, 9.03, 36.18], [-2.16, 5.56, 35.7], [2.13, 3.72, 34.45], [0.71, 4.91, 33.98], [-0.73, 6.04, 33.51], [-0.76, 10.35, 32.16], [-0.72, 6.92, 31.9], [-2.15, 7.99, 31.77], [2.13, 3.65, 31.08], [-0.77, 5.75, 30.48], [2.13, 6.21, 53.24], [2.13, 7.69, 52.22], [-2.16, 3.52, 52.56], [0.7, 10.75, 52.31], [0.7, 7.54, 51.09], [2.13, 5.27, 50.42], [0.7, 6.29, 49.66], [2.13, 7.36, 49.05], [0.7, 5.53, 47.96], [2.13, 8.17, 47.45], [0.7, 9.25, 47.28], [2.13, 5.05, 46.81], [2.13, 6.98, 46.03], [-2.16, 4.84, 45.44], [0.7, 6.77, 44.66], [0.7, 8.63, 44.19], [-2.16, 3.64, 44.02], [2.13, 6.28, 43.52], [-2.16, 4.42, 42.34], [2.13, 5.57, 41.81], [0.7, 6.72, 41.29], [0.7, 10.91, 40.12], [0.7, 7.5, 39.61], [2.13, 8.57, 39.44], [-2.16, 4.37, 38.97], [0.7, 6.3, 38.19], [0.7, 10.23, 37.6], [2.13, 6.09, 36.82], [2.13, 7.95, 36.35], [0.7, 9.03, 36.18], [0.71, 5.59, 35.67], [0.68, 9.78, 34.46], [-0.74, 10.97, 33.98], [2.13, 6.05, 33.41], [-2.16, 4.22, 32.29], [2.13, 6.84, 31.71], [0.73, 7.98, 31.76], [0.74, 9.87, 31.17], [2.14, 6.17, 29.92]], "relaxed_positions_A": [[0.0, 12.1, 7.44], [2.14, 4.45, 7.54], [0.0, 3.01, 7.24], [-2.14, 9.09, 9.49], [-0.0, 1.51, 9.54], [2.14, 6.08, 9.52], [-4.29, 6.07, 11.66], [2.14, 4.55, 11.66], [-0.0, 3.03, 11.66], [-2.14, 9.1, 13.78], [0.0, 1.52, 13.78], [-2.14, 6.07, 13.78], [0.0, 6.07, 15.93], [2.14, 4.55, 15.93], [0.0, 3.03, 15.93], [2.14, 3.03, 18.07], [0.0, 1.52, 18.07], [-2.14, 6.07, 18.07], [0.0, 0.0, 20.22], [2.14, 4.55, 20.22], [0.0, 3.03, 20.22], [2.14, 3.03, 22.36], [0.0, 1.52, 22.36], [-2.14, 6.07, 22.36], [-4.26, 6.06, 24.51], [2.14, 4.54, 24.48], [-0.01, 3.03, 24.49], [-2.15, 9.08, 26.59], [-0.01, 1.48, 26.59], [-2.15, 6.05, 26.76], [4.03, 6.17, 28.92], [2.14, 4.42, 28.88], [0.03, 3.04, 28.7], [0.0, 6.03, 7.44], [-2.14, 4.45, 7.54], [0.0, 9.08, 7.24], [2.15, 9.09, 9.49], [-0.0, 7.57, 9.54], [-2.15, 6.08, 9.52], [0.0, 6.07, 11.66], [-2.15, 4.55, 11.66], [-0.0, 9.1, 11.66], [2.14, 9.1, 13.78], [0.0, 7.58, 13.78], [2.14, 6.07, 13.78], [0.0, 12.13, 15.93], [-2.14, 4.55, 15.93], [0.0, 9.1, 15.93], [-2.14, 3.03, 18.07], [0.0, 7.58, 18.07], [2.14, 6.07, 18.07], [0.0, 6.07, 20.22], [-2.14, 4.55, 20.22], [0.0, 9.1, 20.22], [-2.14, 3.03, 22.36], [0.0, 7.58, 22.36], [2.14, 6.07, 22.36], [-0.03, 6.06, 24.51], [-2.15, 4.56, 24.53], [0.01, 9.09, 24.49], [-2.15, 3.07, 26.66], [0.0, 7.55, 26.59], [2.14, 6.05, 26.57], [0.25, 6.17, 28.92], [-2.14, 4.42, 28.89], [-0.03, 9.11, 28.7], [-3.58, 6.2, 53.23], [0.71, 1.61, 52.21], [0.71, 3.5, 52.55], [-0.72, 4.67, 52.3], [-0.72, 1.46, 51.09], [-3.58, 5.25, 50.42], [3.57, 6.27, 49.65], [0.71, 1.27, 49.05], [3.57, 5.51, 47.95], [0.71, 2.09, 47.44], [-0.72, 3.17, 47.27], [0.71, 11.1, 46.8], [-3.58, 6.96, 46.02], [0.71, 4.82, 45.43], [3.57, 6.75, 44.65], [-0.72, 2.55, 44.19], [0.71, 3.62, 44.01], [-3.58, 6.27, 43.51], [0.71, 4.41, 42.33], [-3.58, 5.55, 41.81], [3.57, 6.7, 41.28], [-0.72, 4.83, 40.11], [-0.72, 1.42, 39.6], [0.71, 2.49, 39.43], [0.71, 4.36, 38.96], [3.57, 6.28, 38.18], [-0.72, 4.15, 37.59], [-3.58, 6.07, 36.81], [0.71, 1.87, 36.35], [-0.72, 2.95, 36.17], [3.56, 5.58, 35.68], [-0.7, 3.72, 34.49], [-2.15, 4.88, 34.02], [-3.58, 6.04, 33.53], [0.73, 4.27, 32.18], [-3.6, 6.94, 31.93], [-0.75, 1.94, 31.81], [-0.77, 3.82, 31.15], [-3.55, 5.76, 30.53], [-0.72, 6.2, 53.23], [-0.72, 7.67, 52.21], [-0.72, 9.57, 52.55], [2.14, 4.67, 52.3], [-2.15, 7.53, 51.09], [-0.72, 5.25, 50.42], [-2.15, 6.27, 49.65], [-0.72, 7.34, 49.05], [-2.15, 5.51, 47.95], [-0.72, 8.16, 47.44], [2.14, 3.17, 47.27], [-0.72, 5.03, 46.8], [-0.72, 6.96, 46.02], [-0.72, 10.89, 45.43], [-2.15, 6.75, 44.65], [-2.15, 8.62, 44.19], [-0.72, 9.69, 44.01], [-0.72, 6.27, 43.51], [-0.72, 10.47, 42.33], [-0.72, 5.55, 41.81], [-2.15, 6.7, 41.28], [2.14, 4.83, 40.11], [-2.15, 7.48, 39.6], [-0.72, 8.56, 39.43], [-0.72, 10.42, 38.96], [-2.15, 6.28, 38.18], [2.14, 4.15, 37.59], [-0.72, 6.07, 36.81], [-0.72, 7.94, 36.35], [-2.15, 9.01, 36.17], [-2.15, 5.56, 35.71], [2.14, 3.73, 34.47], [0.72, 4.9, 33.97], [-0.72, 6.04, 33.53], [-0.75, 10.34, 32.18], [-0.71, 6.94, 31.93], [-2.15, 8.0, 31.84], [2.14, 3.64, 31.09], [-0.75, 5.76, 30.53], [2.14, 6.2, 53.23], [2.14, 7.67, 52.21], [-2.15, 3.5, 52.55], [0.71, 10.74, 52.3], [0.71, 7.53, 51.09], [2.14, 5.25, 50.42], [0.71, 6.27, 49.65], [2.14, 7.34, 49.05], [0.71, 5.51, 47.95], [2.14, 8.16, 47.44], [0.71, 9.23, 47.27], [2.14, 5.03, 46.8], [2.14, 6.96, 46.02], [-2.15, 4.82, 45.43], [0.71, 6.75, 44.65], [0.71, 8.62, 44.19], [-2.15, 3.62, 44.01], [2.14, 6.27, 43.51], [-2.15, 4.41, 42.33], [2.14, 5.55, 41.81], [0.71, 6.7, 41.28], [0.71, 10.9, 40.11], [0.71, 7.48, 39.6], [2.14, 8.56, 39.43], [-2.15, 4.36, 38.96], [0.71, 6.28, 38.18], [0.71, 10.21, 37.59], [2.14, 6.07, 36.81], [2.14, 7.94, 36.35], [0.71, 9.01, 36.17], [0.71, 5.58, 35.68], [0.69, 9.79, 34.49], [-0.73, 10.96, 33.97], [2.14, 6.04, 33.42], [-2.15, 4.21, 32.32], [2.14, 6.87, 31.72], [0.73, 8.0, 31.81], [0.76, 9.89, 31.15], [2.14, 6.19, 29.95]], "largest_force_eV_per_A": 0.059}, "notes_on_the_results": {"warnings": ["The crystals have begun to react or mix, and the values include that. These atoms have lost at least half of their shortest bonds to their own crystal, and are bonded to the other: 1 O of Ga₄GeO₈ (from Ga to Ni)."]}, "run_times": ["structure search with the learned potential PET-MAD and D3 (183 atoms): 410 s on 16 vCPUs (Intel Xeon).", "r²SCAN+rVV10 potentials and edges of a bulk crystal in our DFT code, 2 runs (3 to 13 atoms): 5 to 10 s each on 16 vCPUs (AMD EPYC, Intel Xeon).", "HSE06 band edges of a bulk crystal in our DFT code, 2 runs (3 to 13 atoms): 13 to 17 s each on 16 vCPUs (AMD EPYC, Intel Xeon).", "r²SCAN+rVV10 relaxation of a slab in our DFT code, 3 runs (66 to 183 atoms): 58 to 528 s each on 16 vCPUs (AMD EPYC).", "r²SCAN+rVV10 single point of a slab in our DFT code, 3 runs (66 to 183 atoms): 75 to 470 s each on 16 vCPUs (AMD EPYC)."]}